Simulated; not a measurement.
{"title": "Diffusion of Sb through HfN, as an interstitial", "series": ["Guests in HfN, between the sites", "Sb in conducting nitrides, between the sites"], "method": "Plane-wave PAW DFT in our DFT code, in a neutral periodic cell of the ideal crystal, of fixed size, at 0 K, with no zero-point energy or spin–orbit coupling. The learned potentials PET-MAD-S 1.6 and PET-OMat-S 1.0 proposed starting structures, and give none of the values. r²SCAN relaxed them with quicker settings: a 2×2×2 k-mesh, a smearing of 0.2 eV, coarser grids, larger cores for a host's late metals, and plane waves that fade out around 390 eV. r²SCAN's energies are single points at those structures, on a 6×6×6 mesh (interpolated from a coarser one) with that cutoff at 510 eV and a search for lower electronic and magnetic states, and are extrapolated from a smearing of 0.1 eV to none. PBEsol, RPBE and optB86b-vdW gave single points on the coarse mesh, with spin only where r²SCAN has moments and with those structures stretched to each one's own lattice, and take r²SCAN's correction for the mesh.", "search": "As the barrier was high, each potential led a search of its own. In the one that is kept, the potential found 10 forms and tried 94 paths between them. Over both, r²SCAN made 63 relaxations, screened the saddles that could matter by single points, and made 46 climbing-image elastic bands, from bent starts. No saddle's vibrations were calculated. The search lets the guest push out a host atom that stays near, but adds no other defect to the ideal crystal. This is diffusion through the perfect lattice, while in a real film grain boundaries are often much faster.", "definitions": "The migration barrier is the highest saddle of the lowest path found on which the guest can travel without end, over the defect's lowest form. The highest saddle over the guest's own element is the solution energy plus the barrier. The guest comes from rhombohedral Sb. A relaxation volume is by how much the defect would swell a free crystal, and directions are on the conventional cell's three axes.", "known_errors": "Interstitials' barriers in compounds haven't been checked against measurements. In tests, a final mesh 1.6 times as dense moved 9 barriers by 0.01 eV on average (0.4% of their size, and 0.03 eV at most), and 21 vacancies' formation energies by 0.03 eV on average (1.4% of their size, and 0.13 eV at most). Cells of twice the size moved 14 barriers by 0.09 eV on average (3.0% of their size, and 0.39 eV at most), and 12 vacancies' formation energies by 0.07 eV on average (2.3% of their size, and 0.29 eV at most). VASP in our DFT code's place moved 7 barriers by 0.01 eV on average (0.3% of their size, and 0.02 eV at most), and 4 vacancies' formation energies by 0.01 eV on average (0.3% of their size, and 0.02 eV at most). The search can miss a lower path or form. Of 53 routes that a test searched again, twice as hard and with other potentials, 4 ended with a saddle or a resting form over 0.1 eV lower, and 2 with one that much higher, by up to 23% of the barrier. ", "host": {"name": "HfN", "structure": "rock salt", "space_group": "Fm-3m (225)", "r²SCAN lattice constants, Å": [4.526, 4.526, 4.526], "r²SCAN bulk modulus, GPa": 282, "supercell": "128 sites, at least 12.8 Å from their images", "formation energy, eV per atom": {"r²SCAN": -1.88, "PBEsol": -1.88, "RPBE": -1.46, "optB86b-vdW": -1.88}, "r²SCAN mean Bader charges, e": {"Hf": 2.02, "N": -2.02}, "r²SCAN chemical potentials, in eV from the pure elements'": {"Hf-rich (where N vacancies cost nothing)": {"Hf": -0.43, "N": -3.33}, "N-rich (where Hf vacancies cost nothing)": {"Hf": -1.31, "N": -2.44}}}, "values": {"migration barrier, eV": {"r²SCAN": 3.69, "PBEsol": 3.38, "RPBE": 3.44, "optB86b-vdW": 3.45}, "solution energy, eV": {"r²SCAN": 12.58, "PBEsol": 12.94, "RPBE": 11.87, "optB86b-vdW": 12.61}, "highest saddle over the guest's own element, eV": {"r²SCAN": 16.27, "PBEsol": 16.32, "RPBE": 15.31, "optB86b-vdW": 16.07}, "directions": "That barrier is for travel in all three dimensions.", "with the guest never resting on a host atom's site": {"lowest such form over the lowest of all, eV": {"r²SCAN": 3.42, "PBEsol": 3.32, "RPBE": 3.33, "optB86b-vdW": 3.32}, "migration barrier from that form, eV": {"r²SCAN": 0.44, "PBEsol": 0.15, "RPBE": 0.21, "optB86b-vdW": 0.2}}, "agreement": "r²SCAN, PBEsol, RPBE and optB86b-vdW put the migration barrier from 3.38 to 3.69 eV, a spread of 8% of r²SCAN's value."}, "rates": {"about": "Each is log₁₀ of a rate in s⁻¹, as ν exp(−E/kT) with that functional's energy. ν is 5.1 THz, the frequency in a sine-shaped well of the limiting hop's r²SCAN height, length and mass. That leaves out the entropy and the number of equivalent hops, which can add two or more decades, and an error of 0.1 eV is 0.75 decades at 400 °C.", "one interstitial's passages over the highest saddle": {"100 °C": {"r²SCAN": -37.1, "PBEsol": -33.0, "RPBE": -33.7, "optB86b-vdW": -33.9}, "400 °C": {"r²SCAN": -14.9, "PBEsol": -12.6, "RPBE": -13.0, "optB86b-vdW": -13.2}, "800 °C": {"r²SCAN": -4.6, "PBEsol": -3.2, "RPBE": -3.4, "optB86b-vdW": -3.5}}}, "the lowest form, in r²SCAN": {"form": "The guest is on a site of N, 0.13 Å from its centre. An atom of N (3.5 Å from the guest) lies off the sites, 1.97 Å from an atom of Hf.", "guest's nearest atoms' distances, Å": {"Hf": [2.54, 2.55, 2.55, 2.58, 2.58, 2.59], "N": [3.15, 3.22, 3.22, 3.26, 3.26, 3.28, 3.28, 3.29, 3.29]}, "guest's Bader charge, e": -1.44, "guest's Bader volume, Å³": 22.4, "guest's moment, μB": 0.0, "relaxation volume, Å³": 38.7, "atoms around the guest (x y z from it, Å)": "Hf 0.28 0.28 -2.51; Hf 0.13 -2.54 0.15; Hf -2.54 0.13 0.15; Hf 2.58 0.10 0.09; Hf 0.10 2.58 0.09; Hf 0.11 0.11 2.58; N -2.23 -2.23 0.10; N -2.51 0.27 -1.99; N 0.27 -2.51 -1.99; N -2.20 0.07 2.40; N 0.07 -2.21 2.40; N -2.24 2.39 0.10; N 2.39 -2.24 0.10; N 0.09 2.42 -2.23; N 2.42 0.09 -2.23; N 0.06 2.37 2.37; N 2.37 0.06 2.37; N 2.37 2.37 0.08"}, "the highest saddle, in r²SCAN": {"on a hop in which": "the guest moves 1.64 Å, an atom of N moves 1.5 Å and an atom of Hf moves 1.07 Å", "guest's nearest atoms' distances, Å": {"N": [2.07, 2.51, 2.52], "Hf": [2.39, 2.56, 2.56]}, "guest's Bader charge, e": -0.25, "guest's Bader volume, Å³": 18.2, "guest's moment, μB": 0.0, "relaxation volume, Å³": 39.1, "atoms around the guest (x y z from it, Å)": "N -0.81 -1.72 -0.82; Hf -1.05 1.87 -1.06; N -0.37 1.17 2.20; N 2.20 1.17 -0.39; Hf -0.41 -1.28 2.18; Hf 2.18 -1.28 -0.42; Hf 1.90 1.11 1.89; Hf -2.71 -1.02 -0.41; Hf -0.40 -1.02 -2.72; N 1.96 -1.18 1.95; N -2.93 1.25 -0.47; N -0.45 1.25 -2.94; Hf -2.57 1.12 1.81; Hf 1.83 1.12 -2.58; N -2.67 -1.15 1.87; N 1.88 -1.15 -2.68"}, "path": {"about": "Energies here are r²SCAN's with the quicker settings, over form A, which is the lowest with the final ones. These hops can be repeated without end, and each round advances the guest by 1.6 Å along [1 -1 0] on average.", "forms": {"A": {"energy, eV": 0.0, "form": "The guest is on a site of N, 0.13 Å from its centre. An atom of N (3.5 Å from the guest) lies off the sites, 1.97 Å from an atom of Hf."}, "B": {"energy, eV": 0.36, "form": "The guest is on a site of N, 0.2 Å from its centre. Empty or shared site: N (3.0 Å from the guest). An atom of N (3.1 Å from the guest) lies off the sites, 1.38 Å from an atom of N. An atom of N (3.1 Å from the guest) lies off the sites, 1.38 Å from an atom of N."}, "C": {"energy, eV": 0.62, "form": "The guest is on a site of N, 0.27 Å from its centre. An atom of N (2.1 Å from the guest) lies off the sites, 2.05 Å from an atom of Hf."}, "D": {"energy, eV": 3.49, "form": "The guest lies off the sites, 0.99 Å from the nearest. Empty or shared site: Hf (1.0 Å from the guest). An atom of Hf (2.4 Å from the guest) lies off the sites, 2.06 Å from an atom of N."}}, "hops": [{"from": "B", "to": "C", "in which": "an atom of N moves 2.12 Å", "top, eV": 1.88}, {"from": "C", "to": "D", "in which": "the guest moves 1.64 Å, an atom of N moves 1.5 Å and an atom of Hf moves 1.07 Å", "top, eV": 3.69}, {"from": "D", "to": "C", "in which": "the guest moves 1.64 Å, an atom of N moves 1.5 Å and an atom of Hf moves 1.07 Å", "top, eV": 3.69}, {"from": "C", "to": "B", "in which": "an atom of N moves 2.12 Å", "top, eV": 1.88}]}, "run_times": ["r²SCAN relaxation of the perfect supercell, in our DFT code (128 atoms): 129 s on 16 vCPUs (AMD EPYC).", "r²SCAN single points at the full cutoff, on the fine mesh with a search for lower electronic states, and on the coarse mesh, in our DFT code, 6 runs (128 to 129 atoms): 47 to 53 s each on one H100.", "single points in PBEsol, RPBE, optB86b-vdW, in our DFT code (128 atoms): 206 s on 8 vCPUs (AMD EPYC).", "relaxations of a reference crystal or molecule in each functional, in our DFT code, 8 runs (2 to 6 atoms): 8 to 54 s each on 8 vCPUs (AMD EPYC).", "a search for forms and paths with the learned potential PET-OMat-S 1.0, which only proposes structures (129 atoms): 1,569 s on 8 vCPUs (AMD EPYC).", "a stretch of the search for the lowest path, which is many r²SCAN relaxations and elastic bands, in our DFT code, 2 runs (129 atoms): 399 to 1,305 s each on one H100.", "a search for forms and paths with the learned potential PET-MAD-S 1.6, which only proposes structures (129 atoms): 3,866 s on 8 vCPUs (Intel Xeon).", "single points in PBEsol, RPBE, optB86b-vdW, in our DFT code (129 atoms): 40 s on one H100."]}